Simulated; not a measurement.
{"material": "Fddd TiGe₂(111) on P6₃mc AlN(10-10)", "family": "metals on semiconductors and insulators", "design": {"substrate": "AlN", "film": "TiGe2", "fit": 1}, "method": "One abrupt interface between two stoichiometric slabs in vacuum, at 0 K, with the film strained to the substrate. Indices are on the axes of each space group's standard setting. Each crystal was relaxed beforehand in r²SCAN+rVV10 in VASP. The learned potential PET-MAD ranked its faces and endings, and with D3 chose the arrangement, and but for magnetic metals and some other magnets set the film's thinning and inner displacements and each slab's far face, which DFT holds as they are. r²SCAN+rVV10 in our DFT code (PAW, 480 eV, dipole correction) relaxed up to 6 Å on each side of the interface, and the same atoms of each slab alone, for up to three pairs of endings. The values are those of the pair with the highest work of separation less the cost of its two cuts, which is the potential's less what the bare slabs gain in DFT. Band edges are those of the unstrained bulk crystals in HSE06, plus any spin–orbit shift from r²SCAN in VASP, lined up by the atoms' potentials in each slab's middle, and followed to the interface along any field there.", "check_against_measurements": {"summary": "The barriers were compared with published measurements on 249 pairs, whatever face was measured and with a pair's two barriers related by its measured gap, and were 0.45 eV off for electrons and 0.53 for holes (root mean square), with the largest misses on wide gaps. Their differences between two substrates under one metal beat predicting none, though for electrons only narrowly without the gaps of over 5 eV, but those between two metals on one substrate didn't: they were 0.44 eV off against 0.38, though 70% of those measured at 0.2 eV or more had the right sign. The works were compared with those of 62 pairs, mostly from liquid drops on ceramics or glass and then raised by 28% (the median by which the solid metals' calculated surface energies exceed their liquids' measured surface tensions), and were 0.76 J/m² too high on average, most of all on nitrides, SiC and diamond, and their differences were worse than predicting none (1.04 against 0.54 J/m²). The dipole is unchecked. Where two metals' barriers were calculated to differ by 0.65 eV or more, the measured difference was typically a third of that, so a ranking of metals is the calculation's, and may not hold in real contacts. The 25 electron barriers that were calculated at 0.6 eV or less, with 1.5 eV or more for holes, were 0.5 eV too low on average. About a fifth of the library was added after this comparison: most of its magnets, ordered alloys and semimetals, every crystal of over 24 atoms, and those with Pr, Nd or a noble gas. Eleven electron barriers with those metals, seven of them Cr's, were then 0.77 eV off, or 0.43 without Cr on BN, which was 2.2 eV too low. Three more were stopped unfinished.", "properties": {"electron barrier": {"bar": "missed, with an error in a change of substrate of 0.63 eV, against a bar of 0.40 and 1.31 for predicting no change", "least_change_taken_as_resolved": "0.65 eV"}, "hole barrier": {"bar": "missed, with an error in a change of substrate of 0.80 eV, against a bar of 0.40 and 1.71 for predicting no change", "least_change_taken_as_resolved": "0.8 eV"}}, "failed": {"a barrier's change between two metals on one substrate": "an error of 0.44 eV, against a bar of 0.40 and 0.38 for predicting no change", "work of separation": "an error in a change of 1.04 J/m², against a bar of 0.45 and 0.54 for predicting no change"}}, "known_limit": "Against measurements of liquid metals on crystals with a gap, this method's works of separation did worse than predicting no change. They are those of ideal, clean faces, and can be many times the measured ones, above all on diamond, SiC and nitrides.", "warnings": ["Nothing tests how far the two crystals would react in time, or whether this interface could be grown. Other faces, endings or oxygen contents can give very different values."], "caution": "Some of these results are doubtful; see the notes after them.", "substrate": {"formula": "AlN", "space_group": "P6_3mc", "lattice_lengths_A": [3.102, 3.102, 4.972], "face": "(10-10)", "cells_in_the_ending": 1, "outer_planes_before_relaxing": "AlN, AlN at 0.9 Å, AlN at 2.7 Å", "on_the_relaxed_bare_face": "each element's outermost atom lies at a depth of 0.0 Å for N and 0.2 Å for Al", "hse06_gap_eV": 5.64, "r2scan_rvv10_gap_without_spin_orbit_coupling_eV": 4.88, "spin_orbit_coupling_included": false, "bare_ionisation_energy_eV": 6.85, "bare_electron_affinity_eV": 1.21}, "film": {"formula": "TiGe2", "space_group": "Fddd", "lattice_lengths_A": [5.016, 8.589, 8.74], "face": "(111)", "cells_in_the_ending": 1, "outer_planes_before_relaxing": "Ge, Ge at 1.0 Å, Ti at 1.3 Å, Ti at 2.3 Å", "on_the_relaxed_bare_face": "each element's outermost atom lies at a depth of 0.0 Å for Ge and 1.2 Å for Ti", "note": "The lattice lengths are the unstrained crystal's, and the bare levels the strained film's.", "bare_work_function_eV": 4.46}, "fit": "4 cells of TiGe₂(111) on 6 of AlN(10-10), with [10-1] along [0001], in 92.5 Å² and 240 atoms; the film is strained by −1.3% and −3.4% in the plane and +1.5% along its normal", "values": {"electron_barrier_eV": 2.33, "hole_barrier_eV": 3.32, "work_of_separation_J_per_m2": 1.41, "shortest_distance_across_A": 1.96, "interface_dipole_eV": 0.92}, "standard_errors": {}, "definitions": {"electron_barrier_eV": "The substrate's conduction edge less the Fermi level.", "hole_barrier_eV": "The Fermi level less the substrate's valence edge.", "work_of_separation_J_per_m2": "The energy to part the interface into two relaxed slabs, with the film still strained.", "shortest_distance_across_A": "The shortest distance between an atom of the substrate and one of the film.", "interface_dipole_eV": "How far joining raises the film's levels against the substrate's, from where a common vacuum level puts them."}, "search": ["the learned potential PET-MAD, with D3's dispersion, relaxed 32 placings, and has a work of separation of 1.51 J/m² for this one", "AlN ends, before relaxing and in one cell of its face, in AlN, AlN at 0.9 Å, AlN at 2.7 Å", "TiGe₂ ends, before relaxing and in one cell of its face, in Ge, Ge at 1.0 Å, Ti at 1.3 Å, Ti at 2.3 Å"], "other_endings": [], "bonding": "shortest distance across 1.96 Å (Ge–N, the film's atom first); contacts within 1.17 times their covalent radii and 0.7 Å of both atoms' shortest: Ge–N 5.4 per nm² at 1.96–2.07 Å, Ti–N 1.1 per nm² at 2.09 Å, Ge–Al 4.3 per nm² at 2.50–2.77 Å, Ti–Al 2.2 per nm² at 3.03–3.26 Å", "structure": {"cell_A": [[0.0, 4.972, 0.0], [-18.609, 0.0, 0.0], [0.0, 0.0, 43.2]], "symbols": "Al N Al N Al N Al N Al N Al N Al N Al N Al N Al N Al N Al N Al N Al N Al N Al N Al N Al N Al N Al N Al N Al N Al N Al N Al N Al N Al N Al N Al N Al N Al N Al N Al N Al N Al N Al N Al N Al N Al N Al N Al N Al N Al N Al N Al N Al N Al N Al N Al N Al N Al N Al N Al N Al N Al N Al N Al N Al N Al N Al N Al N Al N Al N Al N Al N Al N Al N Al N Al N Al N Al N Al N Al N Al N Al N Al N Al N Al N Al N Al N Al N Al N Al N Al N Ge Ge Ti Ti Ge Ge Ge Ge Ti Ti Ge Ge Ge Ge Ti Ti Ge Ge Ge Ge Ti Ti Ge Ge Ge Ge Ti Ti Ge Ge Ge Ge Ti Ti Ge Ge Ge Ge Ti Ti Ge Ge Ge Ge Ti Ti Ge Ge Ge Ge Ti Ti Ge Ge Ge Ge Ti Ti Ge Ge Ge Ge Ti Ti Ge Ge Ge Ge Ti Ti Ge Ge", "substrate_atoms": 168, "positions_from_the_learned_potential_A": [[-12.41, 4.84, 6.89], [-12.41, 3.09, 6.69], [-13.96, 2.5, 7.46], [-13.96, 0.6, 7.52], [-13.96, 4.95, 9.37], [-13.96, 3.06, 9.33], [-15.51, 2.49, 10.21], [-15.51, 0.59, 10.22], [-12.41, 4.96, 12.01], [-12.41, 3.07, 12.01], [-13.96, 2.48, 12.91], [-13.96, 0.58, 12.91], [-13.96, 4.96, 14.7], [-13.96, 3.07, 14.7], [-15.51, 2.48, 15.59], [-15.51, 0.58, 15.59], [-12.41, 4.96, 17.38], [-12.41, 3.07, 17.38], [-13.96, 2.48, 18.28], [-13.96, 0.58, 18.28], [-13.96, 4.97, 20.07], [-13.96, 3.07, 20.1], [-15.51, 2.47, 20.98], [-15.53, 0.57, 20.97], [-12.38, 0.02, 22.74], [-12.38, 3.1, 22.79], [-13.91, 2.47, 23.66], [-13.98, 0.61, 23.5], [-9.31, 4.84, 6.89], [-9.31, 3.09, 6.69], [-10.86, 2.5, 7.46], [-10.86, 0.6, 7.52], [-10.86, 4.95, 9.37], [-10.86, 3.06, 9.33], [-12.41, 2.49, 10.21], [-12.41, 0.59, 10.22], [-9.3, 4.96, 12.01], [-9.3, 3.07, 12.01], [-10.86, 2.48, 12.91], [-10.86, 0.58, 12.91], [-10.86, 4.96, 14.7], [-10.86, 3.07, 14.7], [-12.41, 2.48, 15.59], [-12.41, 0.58, 15.59], [-9.3, 4.96, 17.38], [-9.3, 3.07, 17.38], [-10.86, 2.48, 18.28], [-10.86, 0.58, 18.28], [-10.85, 4.97, 20.05], [-10.85, 3.08, 20.08], [-12.4, 2.48, 20.96], [-12.4, 0.59, 20.96], [-9.26, 0.03, 22.71], [-9.27, 3.11, 22.78], [-10.82, 2.54, 23.69], [-10.8, 0.67, 23.59], [-6.21, 4.84, 6.89], [-6.2, 3.09, 6.69], [-7.75, 2.5, 7.46], [-7.76, 0.6, 7.52], [-7.76, 4.95, 9.37], [-7.76, 3.06, 9.33], [-9.31, 2.49, 10.21], [-9.31, 0.59, 10.22], [-6.2, 4.96, 12.01], [-6.2, 3.07, 12.01], [-7.75, 2.48, 12.91], [-7.75, 0.58, 12.91], [-7.75, 4.96, 14.7], [-7.75, 3.07, 14.7], [-9.3, 2.48, 15.59], [-9.3, 0.58, 15.59], [-6.2, 4.96, 17.38], [-6.2, 3.07, 17.38], [-7.75, 2.48, 18.28], [-7.75, 0.58, 18.28], [-7.76, 4.97, 20.04], [-7.76, 3.08, 20.07], [-9.3, 2.49, 20.95], [-9.29, 0.6, 20.94], [-6.23, 4.96, 22.71], [-6.22, 3.08, 22.71], [-7.72, 2.5, 23.67], [-7.73, 0.63, 23.61], [-3.1, 4.84, 6.89], [-3.1, 3.09, 6.69], [-4.65, 2.5, 7.46], [-4.65, 0.6, 7.52], [-4.65, 4.95, 9.37], [-4.65, 3.06, 9.33], [-6.2, 2.49, 10.21], [-6.2, 0.59, 10.22], [-3.1, 4.96, 12.01], [-3.1, 3.07, 12.01], [-4.65, 2.48, 12.91], [-4.65, 0.58, 12.91], [-4.65, 4.96, 14.7], [-4.65, 3.07, 14.7], [-6.2, 2.48, 15.59], [-6.2, 0.58, 15.59], [-3.1, 4.96, 17.38], [-3.1, 3.07, 17.38], [-4.65, 2.48, 18.28], [-4.65, 0.58, 18.28], [-4.66, 4.96, 20.04], [-4.65, 3.06, 20.06], [-6.22, 2.47, 20.91], [-6.21, 0.58, 20.94], [-3.09, 4.92, 22.65], [-3.1, 3.04, 22.68], [-4.65, 2.44, 23.47], [-4.64, 0.58, 23.5], [-0.0, 4.84, 6.89], [-0.0, 3.09, 6.69], [-1.55, 2.5, 7.46], [-1.55, 0.6, 7.52], [-1.55, 4.95, 9.37], [-1.55, 3.06, 9.33], [-3.1, 2.49, 10.21], [-3.1, 0.59, 10.22], [-0.0, 4.96, 12.01], [-0.0, 3.07, 12.01], [-1.55, 2.48, 12.91], [-1.55, 0.58, 12.91], [-1.55, 4.96, 14.7], [-1.55, 3.07, 14.7], [-3.1, 2.48, 15.59], [-3.1, 0.58, 15.59], [-0.0, 4.96, 17.38], [-0.0, 3.07, 17.38], [-1.55, 2.48, 18.28], [-1.55, 0.58, 18.28], [-1.53, 4.95, 20.05], [-1.53, 3.06, 20.07], [-3.09, 2.45, 20.89], [-3.09, 0.57, 20.92], [-18.6, 4.92, 22.81], [-0.03, 3.03, 22.82], [-1.61, 2.43, 23.66], [-1.58, 0.53, 23.65], [-15.51, 4.84, 6.89], [-15.51, 3.09, 6.69], [-17.06, 2.5, 7.46], [-17.06, 0.6, 7.52], [-17.06, 4.95, 9.37], [-17.06, 3.06, 9.33], [-0.0, 2.49, 10.21], [-0.0, 0.59, 10.22], [-15.51, 4.96, 12.01], [-15.51, 3.07, 12.01], [-17.06, 2.48, 12.91], [-17.06, 0.58, 12.91], [-17.06, 4.96, 14.7], [-17.06, 3.07, 14.7], [-18.61, 2.48, 15.59], [-18.61, 0.58, 15.59], [-15.51, 4.96, 17.38], [-15.51, 3.07, 17.38], [-17.06, 2.48, 18.28], [-17.06, 0.58, 18.28], [-17.07, 4.96, 20.06], [-17.06, 3.06, 20.1], [-18.61, 2.45, 20.98], [-18.61, 0.56, 21.02], [-15.56, 4.96, 22.74], [-15.52, 3.06, 22.84], [-17.08, 2.45, 23.69], [-17.07, 0.55, 23.77], [-7.22, 4.47, 36.51], [-9.08, 2.76, 35.85], [-9.56, 0.31, 35.38], [-6.78, 1.62, 34.52], [-7.41, 4.09, 34.03], [-9.22, 1.65, 33.19], [-9.88, 4.12, 32.83], [-7.05, 0.41, 31.82], [-7.68, 2.89, 31.5], [-9.54, 0.35, 30.57], [-10.09, 2.84, 30.21], [-7.33, 4.02, 29.18], [-8.02, 1.49, 28.8], [-9.85, 4.05, 27.97], [-10.47, 1.56, 27.61], [-7.82, 2.92, 26.72], [-8.03, 0.48, 25.62], [-10.45, 4.78, 25.34], [-11.87, 0.74, 36.51], [-13.73, 4.0, 35.85], [-14.21, 1.56, 35.38], [-11.43, 2.86, 34.52], [-12.06, 0.36, 34.03], [-13.87, 2.89, 33.19], [-14.54, 0.39, 32.83], [-11.7, 1.65, 31.82], [-12.33, 4.14, 31.5], [-14.17, 1.62, 30.6], [-14.76, 4.13, 30.23], [-11.98, 0.34, 29.26], [-12.63, 2.81, 28.96], [-14.59, 0.43, 27.95], [-15.02, 2.91, 27.62], [-12.37, 4.03, 26.76], [-12.8, 1.63, 26.33], [-14.35, 4.9, 25.32], [-16.53, 1.99, 36.51], [-18.38, 0.27, 35.85], [-0.26, 2.8, 35.38], [-16.08, 4.1, 34.52], [-16.71, 1.61, 34.03], [-18.53, 4.14, 33.19], [-0.58, 1.63, 32.83], [-16.36, 2.9, 31.82], [-16.98, 0.41, 31.5], [-0.19, 2.9, 30.54], [-0.8, 0.42, 30.14], [-16.59, 1.74, 29.33], [-17.19, 4.21, 28.81], [-0.38, 1.66, 27.58], [-0.94, 4.17, 27.65], [-16.88, 0.41, 25.84], [-17.29, 2.92, 26.2], [-1.93, 4.57, 25.37], [-2.57, 3.23, 36.51], [-4.42, 1.51, 35.85], [-4.91, 4.04, 35.38], [-2.13, 0.37, 34.52], [-2.75, 2.85, 34.03], [-4.57, 0.41, 33.19], [-5.23, 2.88, 32.83], [-2.4, 4.14, 31.82], [-3.03, 1.65, 31.5], [-4.85, 4.11, 30.53], [-5.47, 1.6, 30.21], [-2.53, 2.81, 29.19], [-3.31, 0.29, 28.69], [-4.98, 2.91, 28.1], [-5.88, 0.42, 27.49], [-2.91, 1.88, 26.67], [-4.38, 0.2, 25.36], [-5.52, 2.96, 25.77]], "relaxed_positions_A": [[-12.41, 4.84, 6.89], [-12.41, 3.09, 6.69], [-13.96, 2.5, 7.46], [-13.96, 0.6, 7.52], [-13.96, 4.95, 9.37], [-13.96, 3.06, 9.33], [-15.51, 2.49, 10.21], [-15.51, 0.59, 10.22], [-12.41, 4.96, 12.01], [-12.41, 3.07, 12.01], [-13.96, 2.48, 12.91], [-13.96, 0.58, 12.91], [-13.96, 4.96, 14.7], [-13.96, 3.07, 14.7], [-15.51, 2.48, 15.59], [-15.51, 0.58, 15.59], [-12.41, 4.96, 17.38], [-12.41, 3.07, 17.38], [-13.96, 2.48, 18.28], [-13.96, 0.58, 18.28], [-13.96, 4.97, 20.08], [-13.96, 3.06, 20.09], [-15.51, 2.47, 21.0], [-15.53, 0.57, 20.97], [-12.37, 0.01, 22.77], [-12.38, 3.09, 22.79], [-13.91, 2.46, 23.69], [-13.97, 0.6, 23.49], [-9.31, 4.84, 6.89], [-9.31, 3.09, 6.69], [-10.86, 2.5, 7.46], [-10.86, 0.6, 7.52], [-10.86, 4.95, 9.37], [-10.86, 3.06, 9.33], [-12.41, 2.49, 10.21], [-12.41, 0.59, 10.22], [-9.3, 4.96, 12.01], [-9.3, 3.07, 12.01], [-10.86, 2.48, 12.91], [-10.86, 0.58, 12.91], [-10.86, 4.96, 14.7], [-10.86, 3.07, 14.7], [-12.41, 2.48, 15.59], [-12.41, 0.58, 15.59], [-9.3, 4.96, 17.38], [-9.3, 3.07, 17.38], [-10.86, 2.48, 18.28], [-10.86, 0.58, 18.28], [-10.85, 4.97, 20.07], [-10.85, 3.08, 20.08], [-12.4, 2.48, 20.98], [-12.39, 0.59, 20.97], [-9.26, 0.04, 22.73], [-9.28, 3.12, 22.78], [-10.82, 2.54, 23.71], [-10.8, 0.67, 23.61], [-6.21, 4.84, 6.89], [-6.2, 3.09, 6.69], [-7.75, 2.5, 7.46], [-7.76, 0.6, 7.52], [-7.76, 4.95, 9.37], [-7.76, 3.06, 9.33], [-9.31, 2.49, 10.21], [-9.31, 0.59, 10.22], [-6.2, 4.96, 12.01], [-6.2, 3.07, 12.01], [-7.75, 2.48, 12.91], [-7.75, 0.58, 12.91], [-7.75, 4.96, 14.7], [-7.75, 3.07, 14.7], [-9.3, 2.48, 15.59], [-9.3, 0.58, 15.59], [-6.2, 4.96, 17.38], [-6.2, 3.07, 17.38], [-7.75, 2.48, 18.28], [-7.75, 0.58, 18.28], [-7.75, 4.97, 20.06], [-7.76, 3.08, 20.06], [-9.3, 2.49, 20.98], [-9.3, 0.6, 20.94], [-6.22, 4.97, 22.74], [-6.21, 3.09, 22.69], [-7.71, 2.52, 23.71], [-7.73, 0.65, 23.6], [-3.1, 4.84, 6.89], [-3.1, 3.09, 6.69], [-4.65, 2.5, 7.46], [-4.65, 0.6, 7.52], [-4.65, 4.95, 9.37], [-4.65, 3.06, 9.33], [-6.2, 2.49, 10.21], [-6.2, 0.59, 10.22], [-3.1, 4.96, 12.01], [-3.1, 3.07, 12.01], [-4.65, 2.48, 12.91], [-4.65, 0.58, 12.91], [-4.65, 4.96, 14.7], [-4.65, 3.07, 14.7], [-6.2, 2.48, 15.59], [-6.2, 0.58, 15.59], [-3.1, 4.96, 17.38], [-3.1, 3.07, 17.38], [-4.65, 2.48, 18.28], [-4.65, 0.58, 18.28], [-4.66, 4.96, 20.06], [-4.65, 3.06, 20.05], [-6.22, 2.48, 20.93], [-6.2, 0.59, 20.94], [-3.09, 4.92, 22.68], [-3.1, 3.04, 22.69], [-4.66, 2.46, 23.51], [-4.63, 0.59, 23.53], [-0.0, 4.84, 6.89], [-0.0, 3.09, 6.69], [-1.55, 2.5, 7.46], [-1.55, 0.6, 7.52], [-1.55, 4.95, 9.37], [-1.55, 3.06, 9.33], [-3.1, 2.49, 10.21], [-3.1, 0.59, 10.22], [0.0, 4.96, 12.01], [0.0, 3.07, 12.01], [-1.55, 2.48, 12.91], [-1.55, 0.58, 12.91], [-1.55, 4.96, 14.7], [-1.55, 3.07, 14.7], [-3.1, 2.48, 15.59], [-3.1, 0.58, 15.59], [0.0, 4.96, 17.38], [0.0, 3.07, 17.38], [-1.55, 2.48, 18.28], [-1.55, 0.58, 18.28], [-1.53, 4.95, 20.07], [-1.53, 3.05, 20.07], [-3.1, 2.45, 20.91], [-3.09, 0.57, 20.92], [-18.6, 4.92, 22.84], [-0.03, 3.02, 22.81], [-1.62, 2.43, 23.7], [-1.58, 0.53, 23.64], [-15.51, 4.84, 6.89], [-15.51, 3.09, 6.69], [-17.06, 2.5, 7.46], [-17.06, 0.6, 7.52], [-17.06, 4.95, 9.37], [-17.06, 3.06, 9.33], [-0.0, 2.49, 10.21], [-0.0, 0.59, 10.22], [-15.51, 4.96, 12.01], [-15.51, 3.07, 12.01], [-17.06, 2.48, 12.91], [-17.06, 0.58, 12.91], [-17.06, 4.96, 14.7], [-17.06, 3.07, 14.7], [-18.61, 2.48, 15.59], [-18.61, 0.58, 15.59], [-15.51, 4.96, 17.38], [-15.51, 3.07, 17.38], [-17.06, 2.48, 18.28], [-17.06, 0.58, 18.28], [-17.07, 4.95, 20.07], [-17.06, 3.05, 20.09], [-18.61, 2.45, 21.0], [-18.6, 0.55, 21.02], [-15.56, 4.95, 22.76], [-15.52, 3.05, 22.84], [-17.1, 2.44, 23.72], [-17.06, 0.55, 23.76], [-7.23, 4.49, 36.55], [-9.08, 2.78, 35.89], [-9.57, 0.33, 35.42], [-6.79, 1.64, 34.56], [-7.41, 4.11, 34.07], [-9.23, 1.67, 33.23], [-9.89, 4.14, 32.86], [-7.06, 0.43, 31.86], [-7.69, 2.91, 31.54], [-9.54, 0.39, 30.61], [-10.11, 2.89, 30.24], [-7.36, 4.09, 29.21], [-8.04, 1.55, 28.8], [-9.87, 4.08, 28.01], [-10.49, 1.58, 27.62], [-7.87, 2.99, 26.7], [-8.04, 0.57, 25.65], [-10.42, 4.76, 25.37], [-11.88, 0.76, 36.55], [-13.74, 4.02, 35.89], [-14.22, 1.58, 35.42], [-11.44, 2.88, 34.56], [-12.07, 0.38, 34.07], [-13.88, 2.91, 33.23], [-14.54, 0.41, 32.86], [-11.71, 1.67, 31.86], [-12.34, 4.16, 31.54], [-14.17, 1.65, 30.64], [-14.79, 4.16, 30.28], [-12.0, 0.4, 29.31], [-12.65, 2.88, 29.01], [-14.56, 0.47, 28.03], [-15.06, 2.94, 27.6], [-12.36, 4.08, 26.81], [-12.88, 1.7, 26.34], [-14.37, 4.96, 25.36], [-16.53, 2.01, 36.55], [-18.39, 0.29, 35.89], [-0.26, 2.82, 35.42], [-16.09, 4.12, 34.56], [-16.72, 1.63, 34.07], [-18.53, 4.16, 33.23], [-0.59, 1.65, 32.86], [-16.36, 2.92, 31.86], [-16.99, 0.43, 31.54], [-0.19, 2.93, 30.54], [-0.83, 0.46, 30.21], [-16.61, 1.8, 29.37], [-17.19, 4.3, 28.86], [-0.41, 1.71, 27.64], [-0.92, 4.22, 27.71], [-16.89, 0.43, 25.85], [-17.38, 2.95, 26.2], [-1.88, 4.52, 25.4], [-2.58, 3.25, 36.55], [-4.43, 1.54, 35.89], [-4.92, 4.06, 35.42], [-2.13, 0.39, 34.56], [-2.76, 2.87, 34.07], [-4.58, 0.43, 33.23], [-5.24, 2.9, 32.86], [-2.41, 4.16, 31.86], [-3.03, 1.67, 31.54], [-4.84, 4.16, 30.58], [-5.49, 1.65, 30.21], [-2.58, 2.91, 29.24], [-3.31, 0.38, 28.68], [-4.98, 2.99, 28.11], [-5.89, 0.47, 27.5], [-2.91, 2.1, 26.67], [-4.3, 0.29, 25.43], [-5.58, 3.06, 25.75]], "largest_force_eV_per_A": 0.048}, "notes_on_the_results": {"warnings": ["The joined cell has rearranged, moving an atom of Ge in TiGe₂ by 1.9 Å, and another search could end elsewhere."]}, "run_times": ["structure search with the learned potential PET-MAD and D3 (240 atoms): 769 s on 16 vCPUs (AMD EPYC).", "r²SCAN+rVV10 potentials and edges of a bulk crystal in our DFT code (4 atoms): 4 s on 16 vCPUs (AMD EPYC).", "HSE06 band edges of a bulk crystal in our DFT code (4 atoms): 8 s on 16 vCPUs (Intel Xeon).", "r²SCAN+rVV10 relaxation of a slab in our DFT code, 3 runs (72 to 240 atoms): 70 to 1,405 s each on 16 vCPUs (AMD EPYC).", "r²SCAN+rVV10 single point of a slab in our DFT code (240 atoms): 366 s on 60 vCPUs (AMD EPYC).", "r²SCAN+rVV10 single point of a slab in our DFT code, 2 runs (72 to 168 atoms): 65 to 115 s each on 16 vCPUs (AMD EPYC)."]}